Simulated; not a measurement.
{"material": "Fd-3m La₂Zr₂O₇(110) on Fm-3m PbS(110)", "family": "junctions of semiconductors and insulators", "design": {"substrate": "PbS", "film": "La2Zr2O7", "fit": 1}, "method": "One abrupt interface between two stoichiometric slabs in vacuum, at 0 K, with the film strained to the substrate. Indices are on the axes of each space group's standard setting. Each crystal was relaxed beforehand in r²SCAN+rVV10 in VASP. The learned potential PET-MAD ranked its faces and endings, and with D3 chose the arrangement, and but for magnetic metals and some other magnets set the film's thinning and inner displacements and each slab's far face, which DFT holds as they are. r²SCAN+rVV10 in our DFT code (PAW, 480 eV, dipole correction) relaxed up to 6 Å on each side of the interface, and the same atoms of each slab alone, for up to three pairs of endings. The values are those of the pair with the highest work of separation less the cost of its two cuts, which is the potential's less what the bare slabs gain in DFT. Band edges are those of the unstrained bulk crystals in HSE06, plus any spin–orbit shift, lined up by the atoms' potentials in each slab's middle, and followed to the interface along any field there. The spin–orbit shifts of PbS are HSE06's own, on that build. They're how far the whole zone's edges move, against the mean potential, when the coupling is turned on. The spin–orbit shifts of La₂Zr₂O₇ are from r²SCAN in VASP.", "check_against_measurements": {"summary": "The valence offsets were compared with published measurements on 103 pairs, whatever face was measured, and the conduction offsets on 40, many of them derived from measured gaps. They were 0.91 and 0.93 eV off (root mean square). Half of the valence offsets were within 0.38 eV, but 19 missed by over 1 eV, and the worst by 3.9 eV. Sorted afterwards, those with a face that is said to be made neutral by a partly filled plane, or with a warning of a field, did no better than predicting no change, and those with a gap of over 6 eV were about 1.2 eV off. The work and the dipole are unchecked. About a fifth of the library was added after this comparison: most of its magnets, ordered alloys and semimetals, every crystal of over 24 atoms, and those with Pr, Nd or a noble gas.", "properties": {"valence offset": {"bar": "missed, with a mean error in a change of 0.92 eV, against a bar of 0.35 and 1.76 for predicting no change", "least_change_taken_as_resolved": "0.95 eV"}, "conduction offset": {"bar": "missed, with a mean error in a change of 0.70 eV, against a bar of 0.35 and 1.42 for predicting no change", "least_change_taken_as_resolved": "0.95 eV"}}}, "known_limit": "Our DFT code often warns that a k-mesh, which is shifted off Γ, lacks the crystal's symmetry. For 107 bulk crystals with that warning, the HSE06 gaps were within 0.1 eV of VASP's. Its effect on the slabs is untested.", "warnings": ["Nothing tests how far the two crystals would react in time, or whether this interface could be grown. Other faces, endings or oxygen contents can give very different values."], "caution": "Some of these results are doubtful; see the notes after them.", "substrate": {"formula": "PbS", "space_group": "Fm-3m", "lattice_lengths_A": [5.944, 5.944, 5.944], "face": "(110)", "cells_in_the_ending": 1, "outer_planes_before_relaxing": "PbS, PbS at 2.1 Å", "on_the_relaxed_bare_face": "each element's outermost atom lies at a depth of 0.0 Å for Pb and 0.1 Å for S", "hse06_gap_eV": 0.3, "r2scan_rvv10_gap_without_spin_orbit_coupling_eV": 0.59, "spin_orbit_coupling_included": true, "bare_ionisation_energy_eV": 4.57, "bare_electron_affinity_eV": 4.26}, "film": {"formula": "La2Zr2O7", "space_group": "Fd-3m", "lattice_lengths_A": [10.784, 10.784, 10.784], "face": "(110)", "cells_in_the_ending": 1, "outer_planes_before_relaxing": "O₂, LaZr at 0.3 Å, O₂ at 0.7 Å, La₂Zr₂O₆ at 2.2 Å (the cut goes through a plane of O₄, and leaves it partly filled, with O₂)", "on_the_relaxed_bare_face": "each element's outermost atom lies at a depth of 0.0 Å for O, 0.2 Å for La and 0.4 Å for Zr", "note": "The lattice lengths are the unstrained crystal's, and the bare levels the strained film's.", "hse06_gap_eV": 5.55, "r2scan_rvv10_gap_without_spin_orbit_coupling_eV": 4.49, "spin_orbit_coupling_included": true, "bare_ionisation_energy_eV": 6.54, "bare_electron_affinity_eV": 0.99}, "fit": "1 cell of La₂Zr₂O₇(110) on 3 of PbS(110), with [1-10] along [1-1-2], in 75.0 Å² and 176 atoms; the film is strained by −4.5% and −4.5% in the plane and +4.0% along its normal", "values": {"valence_offset_eV": -2.44, "conduction_offset_eV": 2.8, "work_of_separation_J_per_m2": 0.46, "shortest_distance_across_A": 2.33, "interface_dipole_eV": -0.47, "alignment": "straddling (type I), with the lower conduction edge in PbS and the higher valence edge in PbS"}, "standard_errors": {}, "definitions": {"valence_offset_eV": "The film's valence edge less the substrate's.", "conduction_offset_eV": "The film's conduction edge less the substrate's.", "work_of_separation_J_per_m2": "The energy to part the interface into two relaxed slabs, with the film still strained.", "shortest_distance_across_A": "The shortest distance between an atom of the substrate and one of the film.", "interface_dipole_eV": "How far joining raises the film's levels against the substrate's, from where a common vacuum level puts them."}, "search": ["the learned potential PET-MAD, with D3's dispersion, relaxed 32 placings, and has a work of separation of 0.47 J/m² for this one", "PbS ends, before relaxing and in one cell of its face, in PbS, PbS at 2.1 Å", "La₂Zr₂O₇ ends, before relaxing and in one cell of its face, in O₂, LaZr at 0.3 Å, O₂ at 0.7 Å, La₂Zr₂O₆ at 2.2 Å (the cut goes through a plane of O₄, and leaves it partly filled, with O₂)"], "other_endings": [], "bonding": "shortest distance across 2.33 Å (O–Pb, the film's atom first); contacts within 1.17 times their covalent radii and 0.7 Å of both atoms' shortest: O–Pb 1.3 per nm² at 2.33 Å, Zr–S 1.3 per nm² at 2.89 Å, Zr–Pb 1.3 per nm² at 3.38 Å, La–S 2.7 per nm² at 3.42–3.45 Å", "structure": {"cell_A": [[4.203, 5.944, 0.0], [-8.407, 5.944, 0.0], [0.0, 0.0, 57.6]], "symbols": "Pb S Pb S Pb S Pb S Pb S Pb S Pb S Pb S Pb S Pb S Pb S Pb S Pb S Pb S Pb S Pb S Pb S Pb S Pb S Pb S Pb S Pb S Pb S Pb S Pb S Pb S Pb S Pb S Pb S Pb S Pb S Pb S Pb S O O La Zr O O La La Zr Zr O O O O O O O O O O La La Zr Zr O O O O La La Zr Zr O O O O O O O O O O La La Zr Zr O O O O La La Zr Zr O O O O O O O O O O La La Zr Zr O O O O La La Zr Zr O O O O O O O O O O La La Zr Zr O O O O La La Zr Zr O O O O O O O O La Zr O O", "substrate_atoms": 66, "positions_from_the_learned_potential_A": [[-4.2, 6.17, 7.16], [-4.21, 8.83, 7.24], [-2.1, 8.96, 9.08], [-2.1, 5.98, 9.01], [-4.2, 6.03, 11.38], [-4.2, 8.81, 11.41], [-2.1, 8.92, 13.41], [-2.1, 5.94, 13.41], [-4.2, 5.94, 15.51], [-4.2, 8.92, 15.51], [-2.1, 8.92, 17.61], [-2.1, 5.94, 17.61], [-4.2, 5.94, 19.71], [-4.2, 8.92, 19.71], [-2.1, 8.92, 21.81], [-2.1, 5.94, 21.81], [-4.14, 5.98, 23.87], [-4.19, 8.86, 23.82], [-2.07, 8.87, 26.09], [-2.2, 5.97, 26.15], [-4.17, 6.08, 28.06], [-4.35, 8.85, 28.08], [0.0, 0.22, 7.16], [-0.0, 2.88, 7.24], [2.1, 3.02, 9.08], [-6.3, 5.98, 9.01], [-0.0, 0.08, 11.38], [0.0, 2.87, 11.41], [2.1, 2.97, 13.41], [-6.3, 5.94, 13.41], [0.0, 0.0, 15.51], [-0.0, 2.97, 15.51], [-6.3, 8.92, 17.61], [-6.3, 5.94, 17.61], [0.0, 0.0, 19.71], [-0.0, 2.97, 19.71], [2.1, 2.97, 21.81], [-6.3, 5.94, 21.81], [0.01, 0.04, 23.79], [-0.03, 2.9, 23.83], [-6.28, 8.9, 26.04], [-6.16, 5.91, 26.08], [-4.06, 11.74, 27.83], [0.12, 2.66, 27.95], [0.0, 6.17, 7.16], [-0.0, 8.83, 7.24], [-2.1, 3.02, 9.08], [2.1, 5.98, 9.01], [-0.0, 6.03, 11.38], [0.0, 8.81, 11.41], [-2.1, 2.97, 13.41], [2.1, 5.94, 13.41], [-0.0, 5.94, 15.51], [-4.2, 2.97, 15.51], [-2.1, 2.97, 17.61], [2.1, 5.94, 17.61], [-0.0, 5.94, 19.71], [-4.2, 2.97, 19.71], [-2.1, 2.97, 21.81], [2.1, 5.94, 21.81], [0.0, 5.98, 23.89], [-0.01, 8.83, 23.91], [-2.06, 3.03, 26.14], [2.1, 5.96, 26.19], [0.22, 6.41, 28.29], [-4.24, 3.03, 28.03], [1.72, 6.84, 50.42], [-0.55, 3.64, 50.44], [1.83, 4.37, 50.26], [-0.61, 1.63, 50.05], [-6.95, 7.88, 49.8], [-4.41, 11.47, 49.8], [-1.5, 4.55, 48.38], [0.55, 7.44, 48.36], [-5.73, 7.38, 48.24], [-3.53, 10.49, 48.24], [0.92, 5.0, 48.34], [-3.54, 3.7, 48.24], [-5.93, 5.39, 48.42], [-4.59, 8.91, 48.86], [-1.13, 2.01, 48.2], [-1.76, 6.9, 48.25], [-6.89, 8.03, 46.73], [-4.52, 6.92, 46.58], [-2.7, 9.5, 46.58], [-4.53, 11.36, 46.72], [-4.58, 4.44, 46.34], [1.54, 4.57, 46.19], [-0.44, 1.51, 46.26], [-2.52, 7.44, 46.39], [1.84, 6.96, 45.93], [-0.59, 7.91, 45.92], [-2.32, 5.47, 45.92], [-0.62, 3.49, 45.92], [-3.58, 10.42, 44.31], [-5.69, 7.45, 44.31], [0.62, 7.45, 44.31], [-1.48, 4.48, 44.31], [-5.64, 5.18, 44.31], [2.67, 3.77, 44.31], [0.3, 5.45, 44.31], [-3.27, 3.51, 44.31], [-3.19, 7.9, 44.31], [0.22, 1.05, 44.31], [-0.58, 7.93, 42.66], [1.81, 6.97, 42.66], [-0.62, 3.51, 42.66], [-2.34, 5.44, 42.66], [1.67, 4.48, 42.33], [-4.64, 4.48, 42.33], [-2.53, 7.45, 42.33], [-0.43, 1.5, 42.33], [-4.49, 6.96, 42.0], [-6.88, 7.93, 42.0], [-4.45, 11.39, 42.0], [-2.72, 9.46, 42.0], [-1.48, 4.47, 40.35], [0.62, 7.45, 40.35], [-5.69, 7.45, 40.35], [-3.59, 10.42, 40.35], [0.67, 5.18, 40.35], [-3.64, 3.77, 40.35], [-6.01, 5.45, 40.35], [-5.37, 9.45, 40.35], [-1.08, 1.96, 40.35], [-1.88, 6.99, 40.35], [-6.88, 7.93, 38.69], [-4.49, 6.97, 38.7], [-2.72, 9.46, 38.69], [-4.45, 11.39, 38.69], [-4.64, 4.48, 38.37], [1.67, 4.48, 38.37], [-0.43, 1.5, 38.36], [-2.53, 7.45, 38.37], [1.81, 6.96, 38.04], [-0.57, 7.93, 38.04], [-2.34, 5.44, 38.04], [-0.62, 3.51, 38.04], [-3.58, 10.42, 36.38], [-5.69, 7.45, 36.38], [0.62, 7.45, 36.38], [-1.48, 4.48, 36.38], [-5.64, 5.18, 36.38], [2.67, 3.77, 36.38], [0.3, 5.45, 36.38], [-3.27, 3.51, 36.39], [-3.19, 7.9, 36.38], [0.22, 1.05, 36.38], [-0.58, 7.91, 34.77], [1.86, 6.97, 34.81], [-0.61, 3.5, 34.75], [-2.33, 5.48, 34.81], [1.56, 4.59, 34.49], [-4.59, 4.42, 34.35], [-2.52, 7.45, 34.3], [-0.45, 1.51, 34.4], [-4.52, 6.91, 34.12], [-6.88, 8.03, 33.98], [-4.51, 11.36, 33.98], [-2.7, 9.5, 34.09], [-1.45, 4.52, 32.48], [0.53, 7.46, 32.23], [-5.72, 7.36, 32.5], [-3.55, 10.51, 32.43], [1.01, 5.1, 32.36], [-3.53, 3.7, 32.47], [-5.94, 5.39, 32.26], [-4.64, 8.93, 31.83], [-1.18, 1.94, 32.47], [-1.76, 6.91, 32.45], [-6.99, 7.86, 30.97], [-4.46, 11.52, 30.92], [1.92, 4.19, 30.4], [-0.6, 1.74, 30.54], [1.7, 6.89, 30.06], [-0.56, 3.76, 30.52]], "relaxed_positions_A": [[-4.2, 6.17, 7.16], [-4.21, 8.83, 7.24], [-2.1, 8.96, 9.08], [-2.1, 5.98, 9.01], [-4.2, 6.03, 11.38], [-4.2, 8.81, 11.41], [-2.1, 8.92, 13.41], [-2.1, 5.94, 13.41], [-4.2, 5.94, 15.51], [-4.2, 8.92, 15.51], [-2.1, 8.92, 17.61], [-2.1, 5.94, 17.61], [-4.2, 5.94, 19.71], [-4.2, 8.92, 19.71], [-2.1, 8.92, 21.81], [-2.1, 5.94, 21.81], [-4.14, 5.99, 23.86], [-4.19, 8.86, 23.79], [-2.07, 8.91, 26.05], [-2.2, 5.99, 26.1], [-4.16, 6.12, 28.01], [-4.34, 8.89, 28.04], [0.0, 0.22, 7.16], [-0.0, 2.88, 7.24], [2.1, 3.02, 9.08], [-6.3, 5.98, 9.01], [-0.0, 0.08, 11.38], [0.0, 2.87, 11.41], [2.1, 2.97, 13.41], [-6.3, 5.94, 13.41], [0.0, 0.0, 15.51], [0.0, 2.97, 15.51], [-6.3, 8.92, 17.61], [-6.3, 5.94, 17.61], [0.0, 0.0, 19.71], [0.0, 2.97, 19.71], [2.1, 2.97, 21.81], [-6.3, 5.94, 21.81], [0.01, 0.06, 23.8], [-0.03, 2.91, 23.81], [-6.27, 8.94, 26.03], [-6.16, 5.93, 26.04], [-4.01, 11.79, 27.83], [0.13, 2.68, 27.92], [0.0, 6.17, 7.16], [-0.0, 8.83, 7.24], [-2.1, 3.02, 9.08], [2.1, 5.98, 9.01], [-0.0, 6.03, 11.38], [0.0, 8.81, 11.41], [-2.1, 2.97, 13.41], [2.1, 5.94, 13.41], [0.0, 5.94, 15.51], [-4.2, 2.97, 15.51], [-2.1, 2.97, 17.61], [2.1, 5.94, 17.61], [0.0, 5.94, 19.71], [-4.2, 2.97, 19.71], [-2.1, 2.97, 21.81], [2.1, 5.94, 21.81], [0.02, 6.0, 23.89], [-0.0, 8.82, 23.88], [-2.02, 3.06, 26.14], [2.09, 5.97, 26.24], [0.18, 6.46, 28.31], [-4.24, 3.09, 27.96], [1.71, 6.85, 50.43], [-0.55, 3.65, 50.45], [1.83, 4.38, 50.27], [-0.61, 1.64, 50.06], [-6.95, 7.89, 49.81], [-4.41, 11.48, 49.81], [-1.51, 4.56, 48.39], [0.54, 7.45, 48.37], [-5.74, 7.39, 48.25], [-3.54, 10.5, 48.25], [0.92, 5.01, 48.35], [-3.54, 3.71, 48.25], [-5.93, 5.4, 48.43], [-4.59, 8.91, 48.87], [-1.14, 2.02, 48.21], [-1.76, 6.91, 48.26], [-6.89, 8.03, 46.74], [-4.53, 6.93, 46.59], [-2.7, 9.51, 46.59], [-4.53, 11.37, 46.73], [-4.58, 4.45, 46.35], [1.54, 4.57, 46.2], [-0.45, 1.52, 46.27], [-2.53, 7.45, 46.4], [1.83, 6.97, 45.93], [-0.6, 7.91, 45.93], [-2.32, 5.47, 45.92], [-0.62, 3.5, 45.93], [-3.59, 10.43, 44.32], [-5.69, 7.46, 44.32], [0.61, 7.46, 44.32], [-1.49, 4.48, 44.32], [-5.64, 5.19, 44.32], [2.66, 3.78, 44.32], [0.3, 5.46, 44.32], [-3.27, 3.52, 44.32], [-3.19, 7.91, 44.32], [0.22, 1.06, 44.32], [-0.58, 7.94, 42.66], [1.81, 6.98, 42.67], [-0.63, 3.52, 42.67], [-2.35, 5.45, 42.67], [1.67, 4.49, 42.34], [-4.64, 4.49, 42.34], [-2.54, 7.46, 42.34], [-0.43, 1.51, 42.34], [-4.5, 6.97, 42.01], [-6.88, 7.94, 42.01], [-4.45, 11.39, 42.01], [-2.73, 9.47, 42.01], [-1.49, 4.48, 40.36], [0.61, 7.46, 40.36], [-5.69, 7.46, 40.36], [-3.59, 10.43, 40.35], [0.67, 5.19, 40.36], [-3.64, 3.78, 40.36], [-6.01, 5.46, 40.36], [-5.38, 9.46, 40.36], [-1.09, 1.96, 40.36], [-1.89, 7.0, 40.36], [-6.88, 7.94, 38.7], [-4.49, 6.98, 38.71], [-2.73, 9.47, 38.7], [-4.45, 11.39, 38.7], [-4.64, 4.49, 38.38], [1.66, 4.49, 38.37], [-0.44, 1.51, 38.37], [-2.54, 7.46, 38.37], [1.81, 6.97, 38.05], [-0.58, 7.94, 38.05], [-2.35, 5.45, 38.04], [-0.63, 3.52, 38.05], [-3.59, 10.43, 36.39], [-5.69, 7.46, 36.39], [0.61, 7.46, 36.39], [-1.49, 4.48, 36.39], [-5.64, 5.19, 36.39], [2.66, 3.78, 36.39], [0.3, 5.46, 36.39], [-3.27, 3.52, 36.4], [-3.19, 7.91, 36.39], [0.22, 1.06, 36.39], [-0.59, 7.92, 34.76], [1.85, 6.98, 34.8], [-0.62, 3.5, 34.75], [-2.33, 5.49, 34.81], [1.57, 4.58, 34.5], [-4.59, 4.43, 34.37], [-2.53, 7.46, 34.32], [-0.45, 1.52, 34.41], [-4.53, 6.92, 34.12], [-6.88, 8.04, 33.97], [-4.51, 11.37, 33.97], [-2.71, 9.52, 34.09], [-1.46, 4.53, 32.48], [0.53, 7.46, 32.29], [-5.72, 7.37, 32.49], [-3.55, 10.51, 32.43], [0.99, 5.09, 32.36], [-3.54, 3.71, 32.47], [-5.94, 5.4, 32.24], [-4.66, 8.95, 31.83], [-1.18, 1.95, 32.46], [-1.77, 6.92, 32.46], [-6.99, 7.87, 30.95], [-4.45, 11.52, 30.9], [1.91, 4.2, 30.41], [-0.61, 1.74, 30.55], [1.7, 6.87, 30.04], [-0.58, 3.77, 30.5]], "largest_force_eV_per_A": 0.059}, "notes_on_the_results": {"warnings": ["Spin–orbit coupling may close or invert PbS's gap, so its edges may be out by a few tenths of an eV.", "In the slab of La₂Zr₂O₇, the elements' potentials have shifted from the bulk's by amounts that differ by 0.48 eV, and their mean places its edges.", "La₂Zr₂O₇'s bare levels, and so the dipole, are those of its partly filled plane, and may be far from a real surface's. So may the line-up, where the crystals hardly bond.", "The comparison with measurements had no search of the whole zone, and took every spin–orbit shift from r²SCAN, so it doesn't test how the edges of PbS are found here."]}, "run_times": ["structure search with the learned potential PET-MAD and D3 (176 atoms): 652 s on 16 vCPUs (Intel Xeon).", "r²SCAN+rVV10 potentials and edges of a bulk crystal in our DFT code, 2 runs (2 to 22 atoms): 5 to 9 s each on 16 vCPUs (AMD EPYC).", "HSE06 band edges of a bulk crystal in our DFT code (2 atoms): 8 s on 16 vCPUs (AMD EPYC).", "HSE06 band edges of a bulk crystal in our DFT code (22 atoms): 13 s on 60 vCPUs (AMD EPYC).", "r²SCAN+rVV10 relaxation of a slab in our DFT code, 3 runs (66 to 176 atoms): 65 to 528 s each on 16 vCPUs (AMD EPYC, Intel Xeon).", "r²SCAN+rVV10 single point of a slab in our DFT code, 3 runs (66 to 176 atoms): 41 to 338 s each on 16 vCPUs (AMD EPYC, Intel Xeon).", "HSE06 band edges of PbS, at listed points and over the zone, in our DFT code (2 atoms): 9 s on 16 vCPUs (AMD EPYC).", "HSE06 band edges of PbS over the zone, without and with spin–orbit coupling, each started from r²SCAN, in our DFT code (2 atoms): 54 s on 16 vCPUs (Intel Xeon).", "HSE06 band edges of La₂Zr₂O₇, at listed points and over the zone, in our DFT code (22 atoms): 28 s on 16 vCPUs (AMD EPYC)."]}